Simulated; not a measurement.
{"reaction": "Ir(EtCp)(chd) + H → Ir(cyclo[C(CHCH3)CHCHCHCH])(chd) + H2", "what": "Abstraction in the gas: H takes H from C.", "abbreviations": {"EtCp": "ethylcyclopentadienyl, C7H9", "chd": "1,3-cyclohexadiene, C6H8"}, "about": "One reaction of two uncharged molecules in the gas. The first is a precursor for atomic layer or chemical vapour deposition, a fragment of one or the product of its earlier exchanges, and the other a co-reactant, etchant, by-product or radical that it may meet. Such reactions run where doses overlap, and are only analogues of those on a surface. The reaction was listed by rule, so the same pair may react faster in another way, and its molecules may never have been made. Each is taken as a monomer, though some, such as BH3 and many of Al's, dimerise. Formulas show which atoms are joined, and no multiple bonds.", "method": {"program": "PySCF 2.15.1, in Gaussian basis sets with density fitting. Elements beyond Kr have scalar-relativistic core potentials, and lighter ones no relativity.", "search": "The learned potential OrbMol-v2 searched each molecule's shapes, conformers and spins. It sought the path from random guesses with the bonds half made, and by drawing the free molecules together, and followed each saddle down on both sides. Isomers of one complex are taken to interconvert freely.", "structures": "The lowest few forms of each molecule and the lowest path's saddles were relaxed in ωB97X-D3(BJ), in def2-TZVP with def2-SVP on C and H. So were that path's intermediates, and the reactants' complex and the deepest one where the potential binds them by over 34 kJ/mol, in one whole spin. That functional also gave the harmonic vibrations (by finite differences), the dipoles, the Mayer bond orders and the Hirshfeld charges, whose free atoms are spherical, spin-restricted Hartree–Fock ones.", "energies": "Single points on those structures in def2-TZVPD, with no counterpoise correction. ωB97M-V is the main method, and each molecule has the spin that is lowest in it. Open shells are unrestricted, and so is a singlet saddle, pair's complex or molecule with a partly filled d shell, where ωB97X-D3(BJ) finds that lower. Those states were tested for stability only in that functional, from which the others start. The d⁰ molecules of Cr, Ru and Os were tested too, unless a doubt says otherwise, but are taken as open shells only where all four functionals prefer that by 8 kJ/mol or more, since exact exchange favours it. Other singlet molecules are restricted and untested. r²SCAN has no exact exchange, and usually puts barriers too low. Spin–orbit coupling is left out, but for the levels of free O, OH and halogen atoms, which are from separate first-order PBE0 runs in our DFT code.", "thermal_terms": "Ideal gases at 1 bar, of rigid rotors with unscaled harmonic vibrations, each in one conformer. The entropy of modes under about 100 cm⁻¹ is damped by Grimme's formula. All the methods share these terms.", "rates": "Transition-state theory from the free reactants over each saddle, with Eckart's tunnelling. That is in series with their meeting, as hard spheres 5 Å across, and with the products' parting, by detailed balance with such a meeting (or for a single product, with its falling apart at kT/h). They're forward rates, in the limit of high pressure, with any complex in a steady state. An error of 10 kJ/mol changes one eightfold at 300 °C. The shared entropies' error can be tenfold too, and isn't in the spread."}, "known_errors": ["Against measurements on small molecules, ωB97M-V missed three of our five marks. Its reaction enthalpies are off by 7 kJ/mol on average (8%) in 27 cases with no transition metal, which passed, and by 20 (24%) in 14 with one, which missed. Its 16 rates of abstraction are off threefold on average, which passed. Its 12 other rates are off twentyfold, and their changes between like cases by 106%, which missed. The worst are its only two of transition metals: Ti(NMe2)4 with NH3 is ten million times too slow, for no known reason, and Fe(CO)4 with H2, which changes spin, 20,000 times too fast. Its 20 activation energies are off by 7 kJ/mol (42%), which missed. In that order CCSD(T), which lacks that Ti case, is off by 6%, 16%, elevenfold, eightfold and 21%. Four more cases have no calculated rate. Nearly all the rates are of silanes and germanes, and none is of Mo, W, Ru, Rh or Ir, nor of an exchange between centres, a silylation, an addition to an oxo or a transfer of O.", "In 47 random cases with a rate, most of them small, a separate search from other random starts gave one over ten times higher in 1 (2%), by 300,000 times, and over ten times lower in 2.", "DFT refines only the potential's lowest saddle for a stage, unless that fails. "], "molecules": {"Ir(EtCp)(chd)": {"spin": "singlet", "reacting_bonds": ["C–H 1.10 Å, order 0.94"], "charges_e": ["Ir +0.15", "C -0.07"], "dipole_D": 1.07, "symmetry_number": 1}, "H": {"spin": "doublet", "dipole_D": 0.0, "symmetry_number": 1}, "Ir(cyclo[C(CHCH3)CHCHCHCH])(chd)": {"spin": "doublet", "charges_e": ["Ir +0.16"], "dipole_D": 0.8, "symmetry_number": 1}, "H2": {"spin": "singlet", "reacting_bonds": ["H–H 0.76 Å, order 1.00"], "dipole_D": 0.0, "symmetry_number": 2}}, "reaction_enthalpy_at_298_K_kJ_mol": {"ωB97M-V": -52.3, "PW6B95-D3(BJ)": -63.7, "PBE0-D3(BJ)": -56.3, "r²SCAN-D4": -79.5, "range": "27.2 kJ/mol, 43% of their mean size", "signs": "agree"}, "of_which_zero_point_kJ_mol": -11.7, "reaction_entropy_at_298_K_J_mol_K": 29.3, "ωB97M-V_reaction_free_energy_at_1_bar_kJ_mol": {"100 °C": -63.2, "200 °C": -66.1, "300 °C": -69.1, "400 °C": -72.2}, "paths": [{"whole_spin": "doublet", "tries": 224, "path": "The lowest found. A lower one may exist.", "stages": [{"saddle_between": "the reactants' complex and the products' complex, by descents on the potential, whose saddle is like this one", "imaginary_mode_cm-1": "1381i", "enthalpy_over_the_free_reactants_at_298_K_kJ_mol": {"ωB97M-V": 23.6, "PW6B95-D3(BJ)": 13.1, "PBE0-D3(BJ)": 7.9, "r²SCAN-D4": -10.3, "range": "33.9 kJ/mol, 247% of their mean size", "signs": "differ"}, "of_which_zero_point_kJ_mol": -7.4, "entropy_at_298_K_J_mol_K": -94.7, "parting": ["C–H 1.29 Å, order 0.54"], "forming": ["H–H 0.99 Å, order 0.44"], "charge_on_the_first_reactants_atoms_e": 0.03, "spin_on_them": 0.54, "structure_Å": "Ir 0.00 0.00 0.00; C 3.70 -1.30 1.04; H 4.76 -1.09 0.87; H 3.63 -2.13 1.77; H 3.25 -1.65 0.09; C 2.97 -0.07 1.55; H 3.18 0.84 0.65; H 3.45 0.39 2.42; C 1.50 -0.18 1.70; C 0.60 0.90 1.99; H 0.89 1.94 2.14; C -0.73 0.38 2.04; H -1.63 0.96 2.25; C -0.68 -1.03 1.81; H -1.51 -1.73 1.85; C 0.70 -1.37 1.56; H 1.08 -2.36 1.35; C 0.82 0.15 -1.93; H 1.90 0.21 -2.09; C 0.03 1.31 -1.65; H 0.46 2.31 -1.58; C -1.34 0.98 -1.31; H -1.93 1.81 -0.90; C -2.13 0.02 -2.19; H -2.45 0.53 -3.12; H -3.06 -0.26 -1.66; C -1.28 -1.22 -2.49; H -1.77 -2.13 -2.12; H -1.15 -1.36 -3.58; C 0.08 -1.09 -1.81; H 0.68 -2.00 -1.82; H 3.34 1.50 -0.08"}]}], "rates": {"°C": [100, 200, 300, 400], "log10_rate_constant_cm3_per_molecule_and_s": {"ωB97M-V": [-14.1, -13.5, -13.0, -12.6], "PW6B95-D3(BJ)": [-12.7, -12.3, -12.0, -11.8], "PBE0-D3(BJ)": [-12.1, -11.8, -11.6, -11.4], "r²SCAN-D4": [-9.9, -10.1, -10.1, -10.2], "range": [4.2, 3.4, 2.9, 2.4]}, "ωB97M-V_log10_chance_per_collision": [-5.5, -4.9, -4.4, -4.1], "ωB97M-V_limited_at_300_°C_by": "a saddle", "ωB97M-V_tunnelling_factor_at_the_highest_saddle": [3.5, 2.2, 1.7, 1.5]}, "run_times": ["search over shapes, conformers and spins, with the learned potential OrbMol-v2, 2 runs (30 to 31 atoms): 168 to 228 s each on 16 vCPUs (AMD EPYC).", "ωB97X-D3(BJ) relaxations and vibrations, and single points in four functionals, in PySCF, 2 runs (30 to 31 atoms): 3,992 to 7,971 s each on 16 vCPUs (AMD EPYC).", "ωB97X-D3(BJ) relaxations and vibrations, and single points in four functionals, in PySCF, 2 runs (1 to 2 atoms): 3 to 8 s each on 4 vCPUs (AMD EPYC).", "search over shapes, conformers and spins, with the learned potential OrbMol-v2 (2 atoms): 12 s on 4 vCPUs (Intel Xeon).", "search for a reaction's path, with the learned potential OrbMol-v2, 2 runs (32 atoms): 1,031 to 1,205 s each on 16 vCPUs (AMD EPYC).", "ωB97X-D3(BJ) saddle search and vibrations, and single points in four functionals, in PySCF (32 atoms): 6,010 s on 16 vCPUs (Intel Xeon).", "ωB97X-D3(BJ) relaxation of a complex, its vibrations, and single points in four functionals, in PySCF (32 atoms): 6,151 s on 16 vCPUs (Intel Xeon)."]}